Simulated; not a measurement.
{"series": "Thermal ALD from Ti(CH3CH(CH3)O)4 and SiH4 and then H2", "what_changes": "the film or its face", "about": "These values are gathered from the members' own records, and the series may have further members that aren't given here. A pair of members is compared in the methods that have both. The methods disagree on it if two put it in opposite orders, each by more than any stated margin, and it's otherwise too close to tell if one is within that margin. Signs are counted likewise. A percentage is null where the mean size is within the margin. Agreement between methods doesn't show that they're right.", "quantities": [{"quantity": "the lowest temperature at which the precursor by itself goes on depositing its metal, or a carbide, nitride, oxide or phosphide of it, in K", "methods_and_checks": ["Our own mean-field simulations of thermal ALD on one face of the film, every 25 °C from 50 to 650 °C, with rate constants from plane-wave DFT: rev-vdW-DF2's structures and vibrations, and each functional's single points. Doses are 10 Pa of the precursor for 2 s and 100 Pa of each co-reactant for 10 s. optB88-vdW is close kin to rev-vdW-DF2, and RPBE has no dispersion, which can give a molecule a false barrier to landing. The model has only the film's own surface and buries free carbon only where a quantity says so, so it can miss the decomposition that ends a real window. It assumes that by-products never return, so that an uphill cycle can run, that a dose of Si or B limits itself, and that just one layer of a compound film can react in a cycle, and mixes freely. It also assumes that H and a co-reactant's own species don't crowd the precursor's, though in DFT's layers they do. Many windows rest on that, so a note gives rev-vdW-DF2's value with shared crowding where it differs. Each cycle has its own list of steps, whose choice can change a carbon-bearing precursor's growth hundreds of times, and decide whether there is any. A full layer can jam, since a step's products need their whole size in it, which can give a false lack of growth. Growth can be very sensitive to those sizes: making one residue 7% smaller cut one cycle's a hundredfold, and giving fragments that differ only in H their own sizes, in place of one, moved some onsets by over 200 K, in several functionals alike. Growth counts as the film's where it's near its composition, the precursor doesn't go on depositing with its residues, and no one foreign solid stays favoured, with over one atom a nm² of its foreign elements on the face, through all the doses (in unlimited growth, the precursor's) of the last cycle, or of most of the last ones where they swing. One usually is after some dose, so a real film may be impure. Growth doesn't count as self-limited where a longer dose of the precursor, or of a co-reactant with Al or Zn, was found to raise the deposit steeply, to several layers. All four functionals put every checked deposition from a halide, a carbonyl or RuO4 too far uphill, by about half of its enthalpy's mean size, so a lack of growth, or etching, may be false even where they agree. This model missed our pass mark against published processes (70% of each outcome right, and temperatures within 50 K, better than guessing their median and 75% in order). So did an earlier version, whose cases guided its changes. It ran at its own doses, on flat faces, and is fitted to no case, but wasn't built blind to any. Growth counted, self-limited or not, at any temperature that the paper tried, unless one foreign solid stayed favoured. The figures are rev-vdW-DF2's. Its new cases are too few for a pass. Of 6 processes that grew the metal, it grew it in 3, but all of those are just old cases with one more dose. In 6 that grew an oxide or a nitride, it grew no metal, but nothing else either. For 7 precursors, its temperatures of decomposition were a mean 219 K from the published ones (42% of the absolute temperature; +162 K with its sign), or 120 K (23%; +40 K) if their carbon can become graphite, against 85 K for guessing their median. Many of the published ones are only upper bounds, and one is disputed. On the old cases, which are no test of the changes, it grew the metal in 19 of the 24 that did (RPBE in 4, and rev-vdW-DF2 in 2 if every adsorbate crowds every other), and wrongly in 3 of the 11 that didn't. It was off by 78 K (16%; +58 K) in 18 lowest reported temperatures of growth, against 47 K for guessing, and by 267 K (50%; +255 K) in 8 of decomposition, or 126 K (24%; +37 K) with graphite, against 86 K. Temperatures outside 50 to 650 °C count as those ends, and without graphite 9 of the 15 precursors didn't decompose below 650 °C. Most of the processes that grew the metal burn the ligands of Ru, Rh or Ir, and none confirms the model's growth from a chloride, or of a silicide or an aluminide. The model also missed our pass mark on published processes for Co, Cu, Ni, Pt, W and four nitrides, with no silicide or aluminide among them. They were listed beforehand, but the model was then changed after runs on closely related cycles, and a few weren't calculated. In rev-vdW-DF2 it grew the metal in 13 of 15 that did (7 if every adsorbate crowds every other, and 4 in RPBE), though two of those were only a Cu precursor's own decomposition. The count stayed at 13 until more of nitrogen's steps were added, which made it 14, but that came after these results had been seen, so the gain is no test. It grew the metal in just 2 of 12 more that had been set aside as poorer tests. It grew a conducting nitride in 2 of 10 that did, and only from 450 °C. Of 28 that gave an oxide, another nitride or nothing, it wrongly grew the conductor in 11 (4 with that crowding), and nothing in 14. With O₂ or O₃ as the only co-reactant, all 12 processes of Co, Cu, Ni and W really gave oxides, but it gave the metal in 7. It was off by a mean 122 K (23% of the absolute temperature; +89 K with its sign) in 11 lowest reported temperatures of growth, most of all on the nitrides, against 79 K for guessing their median. In 11 temperatures of decomposition, many only bounds and none on Cu or Ni, it was off by 264 K (51%; +264 K), or 135 K (26%; +84 K) with graphite, against 66 K. Those figures count as 650 °C the 2 that didn't grow below that, and the 7 that didn't decompose (1 with graphite)."], "members": [{"member": "C49-TiSi₂(021)", "note": "No temperature can be given in RPBE. With shared crowding, 648 K. Any metal from the precursor by itself grows at this compound face's rates, though it would soon cover the face, so such growth may be false. The precursor's carbon has no sink in the model's main runs, so any that stays shuts the face, and limits the growth by assumption. A lack of deposition by the precursor alone, or a window's upper end, is therefore no sign that it's stable. In the other limit, if its carbon can also become graphite with no barrier, which may be too easy, the precursor alone first goes on depositing at 200 °C in rev-vdW-DF2. Only bare C atoms and chains become graphite, so any other fragments can jam the face, and delay that by over 100 K.", "rev-vdW-DF2": 598.0, "r²SCAN+rVV10": 648.0, "optB88-vdW": 698.0}, {"member": "C54-TiSi₂(111)", "note": "No temperature can be given in rev-vdW-DF2, r²SCAN+rVV10, optB88-vdW and RPBE. The precursor's carbon has no sink in the model's main runs, so any that stays shuts the face, and limits the growth by assumption. A lack of deposition by the precursor alone, or a window's upper end, is therefore no sign that it's stable. In the other limit, if its carbon can also become graphite with no barrier, which may be too easy, the precursor alone first goes on depositing at 650 °C in rev-vdW-DF2. Only bare C atoms and chains become graphite, so any other fragments can jam the face, and delay that by over 100 K. Near or below the simulated amounts of O*, DFT's layers rebuild the face or react, so their saturation is unsure, and a real face may go on reacting."}, {"member": "C54-TiSi₂(131)", "note": "No temperature can be given in rev-vdW-DF2 and r²SCAN+rVV10. With shared crowding, 823 K. Any metal from the precursor by itself grows at this compound face's rates, though it would soon cover the face, so such growth may be false. The precursor's carbon has no sink in the model's main runs, so any that stays shuts the face, and limits the growth by assumption. A lack of deposition by the precursor alone, or a window's upper end, is therefore no sign that it's stable. In the other limit, if its carbon can also become graphite with no barrier, which may be too easy, the precursor alone first goes on depositing at 300 °C in rev-vdW-DF2. Only bare C atoms and chains become graphite, so any other fragments can jam the face, and delay that by over 100 K. Near or below the simulated amounts of O*, DFT's layers rebuild the face or react, so their saturation is unsure, and a real face may go on reacting.", "optB88-vdW": 898.0, "RPBE": 573.0}, {"member": "Ti₅Si₃(0001)", "note": "No temperature can be given in rev-vdW-DF2, r²SCAN+rVV10, optB88-vdW and RPBE. The precursor's carbon has no sink in the model's main runs, so any that stays shuts the face, and limits the growth by assumption. A lack of deposition by the precursor alone, or a window's upper end, is therefore no sign that it's stable. In the other limit, if its carbon can also become graphite with no barrier, which may be too easy, the precursor alone still stops up to 650 °C in rev-vdW-DF2. Other residues, or fragments that don't reach bare C, can still shut the face, so that is no sign of stability either."}]}, {"quantity": "the lowest temperature at which one dose of the precursor by itself leaves a C atom a nm² in broken ligands, in K", "methods_and_checks": ["Our own mean-field simulations of thermal ALD on one face of the film, every 25 °C from 50 to 650 °C, with rate constants from plane-wave DFT: rev-vdW-DF2's structures and vibrations, and each functional's single points. Doses are 10 Pa of the precursor for 2 s and 100 Pa of each co-reactant for 10 s. optB88-vdW is close kin to rev-vdW-DF2, and RPBE has no dispersion, which can give a molecule a false barrier to landing. The model has only the film's own surface and buries free carbon only where a quantity says so, so it can miss the decomposition that ends a real window. It assumes that by-products never return, so that an uphill cycle can run, that a dose of Si or B limits itself, and that just one layer of a compound film can react in a cycle, and mixes freely. It also assumes that H and a co-reactant's own species don't crowd the precursor's, though in DFT's layers they do. Many windows rest on that, so a note gives rev-vdW-DF2's value with shared crowding where it differs. Each cycle has its own list of steps, whose choice can change a carbon-bearing precursor's growth hundreds of times, and decide whether there is any. A full layer can jam, since a step's products need their whole size in it, which can give a false lack of growth. Growth can be very sensitive to those sizes: making one residue 7% smaller cut one cycle's a hundredfold, and giving fragments that differ only in H their own sizes, in place of one, moved some onsets by over 200 K, in several functionals alike. Growth counts as the film's where it's near its composition, the precursor doesn't go on depositing with its residues, and no one foreign solid stays favoured, with over one atom a nm² of its foreign elements on the face, through all the doses (in unlimited growth, the precursor's) of the last cycle, or of most of the last ones where they swing. One usually is after some dose, so a real film may be impure. Growth doesn't count as self-limited where a longer dose of the precursor, or of a co-reactant with Al or Zn, was found to raise the deposit steeply, to several layers. All four functionals put every checked deposition from a halide, a carbonyl or RuO4 too far uphill, by about half of its enthalpy's mean size, so a lack of growth, or etching, may be false even where they agree. This model missed our pass mark against published processes (70% of each outcome right, and temperatures within 50 K, better than guessing their median and 75% in order). So did an earlier version, whose cases guided its changes. It ran at its own doses, on flat faces, and is fitted to no case, but wasn't built blind to any. Growth counted, self-limited or not, at any temperature that the paper tried, unless one foreign solid stayed favoured. The figures are rev-vdW-DF2's. Its new cases are too few for a pass. Of 6 processes that grew the metal, it grew it in 3, but all of those are just old cases with one more dose. In 6 that grew an oxide or a nitride, it grew no metal, but nothing else either. For 7 precursors, its temperatures of decomposition were a mean 219 K from the published ones (42% of the absolute temperature; +162 K with its sign), or 120 K (23%; +40 K) if their carbon can become graphite, against 85 K for guessing their median. Many of the published ones are only upper bounds, and one is disputed. On the old cases, which are no test of the changes, it grew the metal in 19 of the 24 that did (RPBE in 4, and rev-vdW-DF2 in 2 if every adsorbate crowds every other), and wrongly in 3 of the 11 that didn't. It was off by 78 K (16%; +58 K) in 18 lowest reported temperatures of growth, against 47 K for guessing, and by 267 K (50%; +255 K) in 8 of decomposition, or 126 K (24%; +37 K) with graphite, against 86 K. Temperatures outside 50 to 650 °C count as those ends, and without graphite 9 of the 15 precursors didn't decompose below 650 °C. Most of the processes that grew the metal burn the ligands of Ru, Rh or Ir, and none confirms the model's growth from a chloride, or of a silicide or an aluminide. The model also missed our pass mark on published processes for Co, Cu, Ni, Pt, W and four nitrides, with no silicide or aluminide among them. They were listed beforehand, but the model was then changed after runs on closely related cycles, and a few weren't calculated. In rev-vdW-DF2 it grew the metal in 13 of 15 that did (7 if every adsorbate crowds every other, and 4 in RPBE), though two of those were only a Cu precursor's own decomposition. The count stayed at 13 until more of nitrogen's steps were added, which made it 14, but that came after these results had been seen, so the gain is no test. It grew the metal in just 2 of 12 more that had been set aside as poorer tests. It grew a conducting nitride in 2 of 10 that did, and only from 450 °C. Of 28 that gave an oxide, another nitride or nothing, it wrongly grew the conductor in 11 (4 with that crowding), and nothing in 14. With O₂ or O₃ as the only co-reactant, all 12 processes of Co, Cu, Ni and W really gave oxides, but it gave the metal in 7. It was off by a mean 122 K (23% of the absolute temperature; +89 K with its sign) in 11 lowest reported temperatures of growth, most of all on the nitrides, against 79 K for guessing their median. In 11 temperatures of decomposition, many only bounds and none on Cu or Ni, it was off by 264 K (51%; +264 K), or 135 K (26%; +84 K) with graphite, against 66 K. Those figures count as 650 °C the 2 that didn't grow below that, and the 7 that didn't decompose (1 with graphite)."], "members": [{"member": "C49-TiSi₂(021)", "note": "None up to 923 K in RPBE. Any metal from the precursor by itself grows at this compound face's rates, though it would soon cover the face, so such growth may be false. The precursor's carbon has no sink in the model's main runs, so any that stays shuts the face, and limits the growth by assumption. A lack of deposition by the precursor alone, or a window's upper end, is therefore no sign that it's stable. In the other limit, if its carbon can also become graphite with no barrier, which may be too easy, the precursor alone first goes on depositing at 200 °C in rev-vdW-DF2. Only bare C atoms and chains become graphite, so any other fragments can jam the face, and delay that by over 100 K.", "rev-vdW-DF2": 398.0, "r²SCAN+rVV10": 448.0, "optB88-vdW": 448.0}, {"member": "C54-TiSi₂(111)", "note": "None up to 923 K in RPBE. With shared crowding, 398 K. The precursor's carbon has no sink in the model's main runs, so any that stays shuts the face, and limits the growth by assumption. A lack of deposition by the precursor alone, or a window's upper end, is therefore no sign that it's stable. In the other limit, if its carbon can also become graphite with no barrier, which may be too easy, the precursor alone first goes on depositing at 650 °C in rev-vdW-DF2. Only bare C atoms and chains become graphite, so any other fragments can jam the face, and delay that by over 100 K. Near or below the simulated amounts of O*, DFT's layers rebuild the face or react, so their saturation is unsure, and a real face may go on reacting.", "rev-vdW-DF2": 373.0, "r²SCAN+rVV10": 398.0, "optB88-vdW": 398.0}, {"member": "C54-TiSi₂(131)", "note": "Perhaps lower in rev-vdW-DF2, r²SCAN+rVV10 and optB88-vdW. With shared crowding, 498 K. Any metal from the precursor by itself grows at this compound face's rates, though it would soon cover the face, so such growth may be false. The precursor's carbon has no sink in the model's main runs, so any that stays shuts the face, and limits the growth by assumption. A lack of deposition by the precursor alone, or a window's upper end, is therefore no sign that it's stable. In the other limit, if its carbon can also become graphite with no barrier, which may be too easy, the precursor alone first goes on depositing at 300 °C in rev-vdW-DF2. Only bare C atoms and chains become graphite, so any other fragments can jam the face, and delay that by over 100 K. Near or below the simulated amounts of O*, DFT's layers rebuild the face or react, so their saturation is unsure, and a real face may go on reacting.", "rev-vdW-DF2": 323.0, "r²SCAN+rVV10": 323.0, "optB88-vdW": 323.0, "RPBE": 648.0}, {"member": "Ti₅Si₃(0001)", "note": "None up to 923 K in RPBE. Perhaps lower in rev-vdW-DF2, r²SCAN+rVV10 and optB88-vdW. The precursor's carbon has no sink in the model's main runs, so any that stays shuts the face, and limits the growth by assumption. A lack of deposition by the precursor alone, or a window's upper end, is therefore no sign that it's stable. In the other limit, if its carbon can also become graphite with no barrier, which may be too easy, the precursor alone still stops up to 650 °C in rev-vdW-DF2. Other residues, or fragments that don't reach bare C, can still shut the face, so that is no sign of stability either.", "rev-vdW-DF2": 323.0, "r²SCAN+rVV10": 323.0, "optB88-vdW": 323.0}], "agreement": {"margin": 25.0, "all methods but RPBE": {"on_each_member's_sign": {"agree": 4, "disagree": 0}, "on_each_pair's_order": {"agree": 4, "disagree": 0, "too_close_to_tell": 2}}, "all methods": {"on_each_member's_sign": {"agree": 4, "disagree": 0}, "on_each_pair's_order": {"agree": 4, "disagree": 0, "too_close_to_tell": 2}}, "r²SCAN+rVV10 against rev-vdW-DF2": {"on_each_member's_sign": {"agree": 4, "disagree": 0}, "on_each_pair's_order": {"agree": 4, "disagree": 0, "too_close_to_tell": 2}, "mean_difference": 18.8, "mean_absolute_difference_as_percent_of_the_mean_size": 5.3, "mean_absolute_difference_in_changes_between_members_as_percent_of_their_mean_size": 63.6}, "optB88-vdW against rev-vdW-DF2": {"on_each_member's_sign": {"agree": 4, "disagree": 0}, "on_each_pair's_order": {"agree": 4, "disagree": 0, "too_close_to_tell": 2}, "mean_difference": 18.8, "mean_absolute_difference_as_percent_of_the_mean_size": 5.3, "mean_absolute_difference_in_changes_between_members_as_percent_of_their_mean_size": 63.6}}}, {"quantity": "the lowest temperature at which the precursor by itself goes on depositing if its carbon can also become graphite with no barrier, in K", "methods_and_checks": ["Our own mean-field simulations of thermal ALD on one face of the film, every 25 °C from 50 to 650 °C, with rate constants from plane-wave DFT: rev-vdW-DF2's structures and vibrations, and each functional's single points. Doses are 10 Pa of the precursor for 2 s and 100 Pa of each co-reactant for 10 s. optB88-vdW is close kin to rev-vdW-DF2, and RPBE has no dispersion, which can give a molecule a false barrier to landing. The model has only the film's own surface and buries free carbon only where a quantity says so, so it can miss the decomposition that ends a real window. It assumes that by-products never return, so that an uphill cycle can run, that a dose of Si or B limits itself, and that just one layer of a compound film can react in a cycle, and mixes freely. It also assumes that H and a co-reactant's own species don't crowd the precursor's, though in DFT's layers they do. Many windows rest on that, so a note gives rev-vdW-DF2's value with shared crowding where it differs. Each cycle has its own list of steps, whose choice can change a carbon-bearing precursor's growth hundreds of times, and decide whether there is any. A full layer can jam, since a step's products need their whole size in it, which can give a false lack of growth. Growth can be very sensitive to those sizes: making one residue 7% smaller cut one cycle's a hundredfold, and giving fragments that differ only in H their own sizes, in place of one, moved some onsets by over 200 K, in several functionals alike. Growth counts as the film's where it's near its composition, the precursor doesn't go on depositing with its residues, and no one foreign solid stays favoured, with over one atom a nm² of its foreign elements on the face, through all the doses (in unlimited growth, the precursor's) of the last cycle, or of most of the last ones where they swing. One usually is after some dose, so a real film may be impure. Growth doesn't count as self-limited where a longer dose of the precursor, or of a co-reactant with Al or Zn, was found to raise the deposit steeply, to several layers. All four functionals put every checked deposition from a halide, a carbonyl or RuO4 too far uphill, by about half of its enthalpy's mean size, so a lack of growth, or etching, may be false even where they agree. This model missed our pass mark against published processes (70% of each outcome right, and temperatures within 50 K, better than guessing their median and 75% in order). So did an earlier version, whose cases guided its changes. It ran at its own doses, on flat faces, and is fitted to no case, but wasn't built blind to any. Growth counted, self-limited or not, at any temperature that the paper tried, unless one foreign solid stayed favoured. The figures are rev-vdW-DF2's. Its new cases are too few for a pass. Of 6 processes that grew the metal, it grew it in 3, but all of those are just old cases with one more dose. In 6 that grew an oxide or a nitride, it grew no metal, but nothing else either. For 7 precursors, its temperatures of decomposition were a mean 219 K from the published ones (42% of the absolute temperature; +162 K with its sign), or 120 K (23%; +40 K) if their carbon can become graphite, against 85 K for guessing their median. Many of the published ones are only upper bounds, and one is disputed. On the old cases, which are no test of the changes, it grew the metal in 19 of the 24 that did (RPBE in 4, and rev-vdW-DF2 in 2 if every adsorbate crowds every other), and wrongly in 3 of the 11 that didn't. It was off by 78 K (16%; +58 K) in 18 lowest reported temperatures of growth, against 47 K for guessing, and by 267 K (50%; +255 K) in 8 of decomposition, or 126 K (24%; +37 K) with graphite, against 86 K. Temperatures outside 50 to 650 °C count as those ends, and without graphite 9 of the 15 precursors didn't decompose below 650 °C. Most of the processes that grew the metal burn the ligands of Ru, Rh or Ir, and none confirms the model's growth from a chloride, or of a silicide or an aluminide. The model also missed our pass mark on published processes for Co, Cu, Ni, Pt, W and four nitrides, with no silicide or aluminide among them. They were listed beforehand, but the model was then changed after runs on closely related cycles, and a few weren't calculated. In rev-vdW-DF2 it grew the metal in 13 of 15 that did (7 if every adsorbate crowds every other, and 4 in RPBE), though two of those were only a Cu precursor's own decomposition. The count stayed at 13 until more of nitrogen's steps were added, which made it 14, but that came after these results had been seen, so the gain is no test. It grew the metal in just 2 of 12 more that had been set aside as poorer tests. It grew a conducting nitride in 2 of 10 that did, and only from 450 °C. Of 28 that gave an oxide, another nitride or nothing, it wrongly grew the conductor in 11 (4 with that crowding), and nothing in 14. With O₂ or O₃ as the only co-reactant, all 12 processes of Co, Cu, Ni and W really gave oxides, but it gave the metal in 7. It was off by a mean 122 K (23% of the absolute temperature; +89 K with its sign) in 11 lowest reported temperatures of growth, most of all on the nitrides, against 79 K for guessing their median. In 11 temperatures of decomposition, many only bounds and none on Cu or Ni, it was off by 264 K (51%; +264 K), or 135 K (26%; +84 K) with graphite, against 66 K. Those figures count as 650 °C the 2 that didn't grow below that, and the 7 that didn't decompose (1 with graphite)."], "members": [{"member": "C49-TiSi₂(021)", "note": "No temperature can be given in RPBE. With shared crowding, 498 K. Any metal from the precursor by itself grows at this compound face's rates, though it would soon cover the face, so such growth may be false. The precursor's carbon has no sink in the model's main runs, so any that stays shuts the face, and limits the growth by assumption. A lack of deposition by the precursor alone, or a window's upper end, is therefore no sign that it's stable. In the other limit, if its carbon can also become graphite with no barrier, which may be too easy, the precursor alone first goes on depositing at 200 °C in rev-vdW-DF2. Only bare C atoms and chains become graphite, so any other fragments can jam the face, and delay that by over 100 K.", "rev-vdW-DF2": 473.0, "r²SCAN+rVV10": 523.0, "optB88-vdW": 498.0}, {"member": "C54-TiSi₂(111)", "note": "No temperature can be given in r²SCAN+rVV10, optB88-vdW and RPBE. With shared crowding, none. The precursor's carbon has no sink in the model's main runs, so any that stays shuts the face, and limits the growth by assumption. A lack of deposition by the precursor alone, or a window's upper end, is therefore no sign that it's stable. In the other limit, if its carbon can also become graphite with no barrier, which may be too easy, the precursor alone first goes on depositing at 650 °C in rev-vdW-DF2. Only bare C atoms and chains become graphite, so any other fragments can jam the face, and delay that by over 100 K. Near or below the simulated amounts of O*, DFT's layers rebuild the face or react, so their saturation is unsure, and a real face may go on reacting.", "rev-vdW-DF2": 923.0}, {"member": "C54-TiSi₂(131)", "note": "Any metal from the precursor by itself grows at this compound face's rates, though it would soon cover the face, so such growth may be false. The precursor's carbon has no sink in the model's main runs, so any that stays shuts the face, and limits the growth by assumption. A lack of deposition by the precursor alone, or a window's upper end, is therefore no sign that it's stable. In the other limit, if its carbon can also become graphite with no barrier, which may be too easy, the precursor alone first goes on depositing at 300 °C in rev-vdW-DF2. Only bare C atoms and chains become graphite, so any other fragments can jam the face, and delay that by over 100 K. Near or below the simulated amounts of O*, DFT's layers rebuild the face or react, so their saturation is unsure, and a real face may go on reacting.", "rev-vdW-DF2": 573.0, "r²SCAN+rVV10": 723.0, "optB88-vdW": 548.0, "RPBE": 523.0}, {"member": "Ti₅Si₃(0001)", "note": "No temperature can be given in rev-vdW-DF2, r²SCAN+rVV10, optB88-vdW and RPBE. The precursor's carbon has no sink in the model's main runs, so any that stays shuts the face, and limits the growth by assumption. A lack of deposition by the precursor alone, or a window's upper end, is therefore no sign that it's stable. In the other limit, if its carbon can also become graphite with no barrier, which may be too easy, the precursor alone still stops up to 650 °C in rev-vdW-DF2. Other residues, or fragments that don't reach bare C, can still shut the face, so that is no sign of stability either."}], "agreement": {"margin": 25.0, "all methods but RPBE": {"on_each_member's_sign": {"agree": 2, "disagree": 0}, "on_each_pair's_order": {"agree": 1, "disagree": 0}}, "all methods": {"on_each_member's_sign": {"agree": 2, "disagree": 0}, "on_each_pair's_order": {"agree": 1, "disagree": 0}}, "r²SCAN+rVV10 against rev-vdW-DF2": {"on_each_member's_sign": {"agree": 2, "disagree": 0}, "on_each_pair's_order": {"agree": 1, "disagree": 0}, "mean_difference": 100.0, "mean_absolute_difference_as_percent_of_the_mean_size": 19.1, "mean_absolute_difference_in_changes_between_members_as_percent_of_their_mean_size": 100.0}, "optB88-vdW against rev-vdW-DF2": {"on_each_member's_sign": {"agree": 2, "disagree": 0}, "on_each_pair's_order": {"agree": 1, "disagree": 0}, "mean_difference": 0.0, "mean_absolute_difference_as_percent_of_the_mean_size": 4.8, "mean_absolute_difference_in_changes_between_members_as_percent_of_their_mean_size": 50.0}}}, {"quantity": "the width of the film's window of self-limited growth up to 400 °C, in K (25 for each temperature in it)", "methods_and_checks": ["Our own mean-field simulations of thermal ALD on one face of the film, every 25 °C from 50 to 650 °C, with rate constants from plane-wave DFT: rev-vdW-DF2's structures and vibrations, and each functional's single points. Doses are 10 Pa of the precursor for 2 s and 100 Pa of each co-reactant for 10 s. optB88-vdW is close kin to rev-vdW-DF2, and RPBE has no dispersion, which can give a molecule a false barrier to landing. The model has only the film's own surface and buries free carbon only where a quantity says so, so it can miss the decomposition that ends a real window. It assumes that by-products never return, so that an uphill cycle can run, that a dose of Si or B limits itself, and that just one layer of a compound film can react in a cycle, and mixes freely. It also assumes that H and a co-reactant's own species don't crowd the precursor's, though in DFT's layers they do. Many windows rest on that, so a note gives rev-vdW-DF2's value with shared crowding where it differs. Each cycle has its own list of steps, whose choice can change a carbon-bearing precursor's growth hundreds of times, and decide whether there is any. A full layer can jam, since a step's products need their whole size in it, which can give a false lack of growth. Growth can be very sensitive to those sizes: making one residue 7% smaller cut one cycle's a hundredfold, and giving fragments that differ only in H their own sizes, in place of one, moved some onsets by over 200 K, in several functionals alike. Growth counts as the film's where it's near its composition, the precursor doesn't go on depositing with its residues, and no one foreign solid stays favoured, with over one atom a nm² of its foreign elements on the face, through all the doses (in unlimited growth, the precursor's) of the last cycle, or of most of the last ones where they swing. One usually is after some dose, so a real film may be impure. Growth doesn't count as self-limited where a longer dose of the precursor, or of a co-reactant with Al or Zn, was found to raise the deposit steeply, to several layers. All four functionals put every checked deposition from a halide, a carbonyl or RuO4 too far uphill, by about half of its enthalpy's mean size, so a lack of growth, or etching, may be false even where they agree. This model missed our pass mark against published processes (70% of each outcome right, and temperatures within 50 K, better than guessing their median and 75% in order). So did an earlier version, whose cases guided its changes. It ran at its own doses, on flat faces, and is fitted to no case, but wasn't built blind to any. Growth counted, self-limited or not, at any temperature that the paper tried, unless one foreign solid stayed favoured. The figures are rev-vdW-DF2's. Its new cases are too few for a pass. Of 6 processes that grew the metal, it grew it in 3, but all of those are just old cases with one more dose. In 6 that grew an oxide or a nitride, it grew no metal, but nothing else either. For 7 precursors, its temperatures of decomposition were a mean 219 K from the published ones (42% of the absolute temperature; +162 K with its sign), or 120 K (23%; +40 K) if their carbon can become graphite, against 85 K for guessing their median. Many of the published ones are only upper bounds, and one is disputed. On the old cases, which are no test of the changes, it grew the metal in 19 of the 24 that did (RPBE in 4, and rev-vdW-DF2 in 2 if every adsorbate crowds every other), and wrongly in 3 of the 11 that didn't. It was off by 78 K (16%; +58 K) in 18 lowest reported temperatures of growth, against 47 K for guessing, and by 267 K (50%; +255 K) in 8 of decomposition, or 126 K (24%; +37 K) with graphite, against 86 K. Temperatures outside 50 to 650 °C count as those ends, and without graphite 9 of the 15 precursors didn't decompose below 650 °C. Most of the processes that grew the metal burn the ligands of Ru, Rh or Ir, and none confirms the model's growth from a chloride, or of a silicide or an aluminide. The model also missed our pass mark on published processes for Co, Cu, Ni, Pt, W and four nitrides, with no silicide or aluminide among them. They were listed beforehand, but the model was then changed after runs on closely related cycles, and a few weren't calculated. In rev-vdW-DF2 it grew the metal in 13 of 15 that did (7 if every adsorbate crowds every other, and 4 in RPBE), though two of those were only a Cu precursor's own decomposition. The count stayed at 13 until more of nitrogen's steps were added, which made it 14, but that came after these results had been seen, so the gain is no test. It grew the metal in just 2 of 12 more that had been set aside as poorer tests. It grew a conducting nitride in 2 of 10 that did, and only from 450 °C. Of 28 that gave an oxide, another nitride or nothing, it wrongly grew the conductor in 11 (4 with that crowding), and nothing in 14. With O₂ or O₃ as the only co-reactant, all 12 processes of Co, Cu, Ni and W really gave oxides, but it gave the metal in 7. It was off by a mean 122 K (23% of the absolute temperature; +89 K with its sign) in 11 lowest reported temperatures of growth, most of all on the nitrides, against 79 K for guessing their median. In 11 temperatures of decomposition, many only bounds and none on Cu or Ni, it was off by 264 K (51%; +264 K), or 135 K (26%; +84 K) with graphite, against 66 K. Those figures count as 650 °C the 2 that didn't grow below that, and the 7 that didn't decompose (1 with graphite)."], "members": [{"member": "C49-TiSi₂(021)", "note": "Any metal from the precursor by itself grows at this compound face's rates, though it would soon cover the face, so such growth may be false. The precursor's carbon has no sink in the model's main runs, so any that stays shuts the face, and limits the growth by assumption. A lack of deposition by the precursor alone, or a window's upper end, is therefore no sign that it's stable. In the other limit, if its carbon can also become graphite with no barrier, which may be too easy, the precursor alone first goes on depositing at 200 °C in rev-vdW-DF2. Only bare C atoms and chains become graphite, so any other fragments can jam the face, and delay that by over 100 K.", "rev-vdW-DF2": 0.0, "r²SCAN+rVV10": 0.0, "optB88-vdW": 0.0, "RPBE": 0.0}, {"member": "C54-TiSi₂(111)", "note": "The precursor's carbon has no sink in the model's main runs, so any that stays shuts the face, and limits the growth by assumption. A lack of deposition by the precursor alone, or a window's upper end, is therefore no sign that it's stable. In the other limit, if its carbon can also become graphite with no barrier, which may be too easy, the precursor alone first goes on depositing at 650 °C in rev-vdW-DF2. Only bare C atoms and chains become graphite, so any other fragments can jam the face, and delay that by over 100 K. Near or below the simulated amounts of O* and Si*, DFT's layers rebuild the face or react, so their saturation is unsure, and a real face may go on reacting.", "rev-vdW-DF2": 0.0, "r²SCAN+rVV10": 0.0, "optB88-vdW": 0.0, "RPBE": 0.0}, {"member": "C54-TiSi₂(131)", "note": "Any metal from the precursor by itself grows at this compound face's rates, though it would soon cover the face, so such growth may be false. The precursor's carbon has no sink in the model's main runs, so any that stays shuts the face, and limits the growth by assumption. A lack of deposition by the precursor alone, or a window's upper end, is therefore no sign that it's stable. In the other limit, if its carbon can also become graphite with no barrier, which may be too easy, the precursor alone first goes on depositing at 300 °C in rev-vdW-DF2. Only bare C atoms and chains become graphite, so any other fragments can jam the face, and delay that by over 100 K. Near or below the simulated amounts of O* and Si*, DFT's layers rebuild the face or react, so their saturation is unsure, and a real face may go on reacting.", "rev-vdW-DF2": 0.0, "r²SCAN+rVV10": 0.0, "optB88-vdW": 0.0, "RPBE": 0.0}, {"member": "Ti₅Si₃(0001)", "note": "The precursor's carbon has no sink in the model's main runs, so any that stays shuts the face, and limits the growth by assumption. A lack of deposition by the precursor alone, or a window's upper end, is therefore no sign that it's stable. In the other limit, if its carbon can also become graphite with no barrier, which may be too easy, the precursor alone still stops up to 650 °C in rev-vdW-DF2. Other residues, or fragments that don't reach bare C, can still shut the face, so that is no sign of stability either.", "rev-vdW-DF2": 0.0, "r²SCAN+rVV10": 0.0, "optB88-vdW": 0.0, "RPBE": 0.0}], "agreement": {"margin": 25.0, "all methods but RPBE": {"on_each_member's_sign": {"agree": 0, "disagree": 0, "too_close_to_tell": 4}, "on_each_pair's_order": {"agree": 0, "disagree": 0, "too_close_to_tell": 6}}, "all methods": {"on_each_member's_sign": {"agree": 0, "disagree": 0, "too_close_to_tell": 4}, "on_each_pair's_order": {"agree": 0, "disagree": 0, "too_close_to_tell": 6}}, "r²SCAN+rVV10 against rev-vdW-DF2": {"on_each_member's_sign": {"agree": 0, "disagree": 0, "too_close_to_tell": 4}, "on_each_pair's_order": {"agree": 0, "disagree": 0, "too_close_to_tell": 6}, "mean_difference": 0.0, "mean_absolute_difference_as_percent_of_the_mean_size": null, "mean_absolute_difference_in_changes_between_members_as_percent_of_their_mean_size": null}, "optB88-vdW against rev-vdW-DF2": {"on_each_member's_sign": {"agree": 0, "disagree": 0, "too_close_to_tell": 4}, "on_each_pair's_order": {"agree": 0, "disagree": 0, "too_close_to_tell": 6}, "mean_difference": 0.0, "mean_absolute_difference_as_percent_of_the_mean_size": null, "mean_absolute_difference_in_changes_between_members_as_percent_of_their_mean_size": null}, "RPBE against rev-vdW-DF2": {"on_each_member's_sign": {"agree": 0, "disagree": 0, "too_close_to_tell": 4}, "on_each_pair's_order": {"agree": 0, "disagree": 0, "too_close_to_tell": 6}, "mean_difference": 0.0, "mean_absolute_difference_as_percent_of_the_mean_size": null, "mean_absolute_difference_in_changes_between_members_as_percent_of_their_mean_size": null}}}]}